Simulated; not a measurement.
{"series": "A film of a polar (Pca2₁) fluorite-type crystal (001), 8 cation planes thick, at the polar bulk's lattice, between Ir(110) electrodes, polarised upwards, with one O moved from the film's outermost layer into the electrode at the bottom face", "what_changes": "the film", "about": "These values are gathered from the members' own records, and the series may have further members that aren't given here. A pair of members is compared in the methods that have both. The methods disagree on it if two put it in opposite orders, each by more than any stated margin, and it's otherwise too close to tell if one is within that margin. Signs are counted likewise. A percentage is null where the mean size is within the margin. Agreement between methods doesn't show that they're right.", "quantities": [{"quantity": "the energy to make the defect, in eV", "methods_and_checks": ["Each is a shorted, periodic stack at 0 K, relaxed in r²SCAN+rVV10 in VASP from one domain, with interfaces that the learned potential PET-MAD proposed. The other methods are single points on that structure. The electrodes are strained onto the film, by amounts and in cells that can differ between members. An alloy is one ordered arrangement. A stack with an electrode of pure Fe, Co or Ni has collinear spin, and any other has no spin, even if it's magnetic. A defect can trade electrons with the electrodes, and a charged one is then a sheet of charge, which can cost more than a dilute one would. Against measurements of which electrode takes more oxygen from Hf₀.₅Zr₀.₅O₂, three of four pairs are in the right order, which just misses our mark. TiN rightly comes before RuO₂, Mo and Pt, but W wrongly comes after Pt, by 0.3 eV (9%). Faces of nearly the same energy can have very different barriers, and the search can miss a lower one. Between HfO₂, Hf₀.₅Zr₀.₅O₂ and ZrO₂ on one electrode, beyond the usual shift between those films, 30% of the barriers differed by over 0.25 eV (14% of their mean), and the worst by 2.5 eV, which can reverse the change on switching. So such a difference may come from the face that was found, and not from the film or electrode."], "members": [{"member": "HfO₂", "note": "There is one in 79 Å², and the emptied site is -1.4 Å above the bottom cation plane and the atom is -5.3 Å above the bottom cation plane. Its cell has 79 Å², with an electrode strained by up to 4%.", "r²SCAN+rVV10": 4.76, "PBEsol": 4.64, "LDA": 4.6, "RPBE": 4.53}, {"member": "Hf₀.₅Zr₀.₅O₂", "note": "There is one in 79 Å², and the emptied site is -1.5 Å above the bottom cation plane and the atom is -5.3 Å above the bottom cation plane. Its cell has 79 Å², with an electrode strained by up to 4%.", "r²SCAN+rVV10": 4.74, "PBEsol": 4.66, "LDA": 4.62, "RPBE": 4.56}, {"member": "ZrO₂", "note": "There is one in 80 Å², and the emptied site is -1.5 Å above the bottom cation plane and the atom is -5.3 Å above the bottom cation plane. Its cell has 80 Å², with an electrode strained by up to 3%.", "r²SCAN+rVV10": 4.47, "PBEsol": 4.42, "LDA": 4.37, "RPBE": 4.3}], "agreement": {"margin": 0.05, "all methods": {"on_each_member's_sign": {"agree": 3, "disagree": 0}, "on_each_pair's_order": {"agree": 2, "disagree": 0, "too_close_to_tell": 1}}, "PBEsol against r²SCAN+rVV10": {"on_each_member's_sign": {"agree": 3, "disagree": 0}, "on_each_pair's_order": {"agree": 2, "disagree": 0, "too_close_to_tell": 1}, "mean_difference": -0.0833, "mean_absolute_difference_as_percent_of_the_mean_size": 1.8, "mean_absolute_difference_in_changes_between_members_as_percent_of_their_mean_size": 24.1}, "LDA against r²SCAN+rVV10": {"on_each_member's_sign": {"agree": 3, "disagree": 0}, "on_each_pair's_order": {"agree": 2, "disagree": 0, "too_close_to_tell": 1}, "mean_difference": -0.127, "mean_absolute_difference_as_percent_of_the_mean_size": 2.7, "mean_absolute_difference_in_changes_between_members_as_percent_of_their_mean_size": 20.7}, "RPBE against r²SCAN+rVV10": {"on_each_member's_sign": {"agree": 3, "disagree": 0}, "on_each_pair's_order": {"agree": 2, "disagree": 0, "too_close_to_tell": 1}, "mean_difference": -0.193, "mean_absolute_difference_as_percent_of_the_mean_size": 4.2, "mean_absolute_difference_in_changes_between_members_as_percent_of_their_mean_size": 20.7}}}]}